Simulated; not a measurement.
{"subject": "Diffusion of Te along the Σ5 (310)[001] symmetric tilt boundary of Rh (fcc)", "series": ["Solutes and the host's own atoms diffusing along the Σ5 (310)[001] symmetric tilt boundary of Rh (fcc), in which the moving element changes", "Diffusion of Te along grain boundaries of Rh (fcc), in which the boundary changes", "Diffusion of Te along the Σ5 (310)[001] symmetric tilt boundary of metals, in which the host changes"], "method": "Plane-wave PAW r²SCAN, at a cutoff of 450 eV, with no spin–orbit coupling, zero-point energy, tunnelling or entropy. The periodic cell has 152 sites and one defect, 9.7 Å from its images. Its size is fixed, as are the atoms at its second boundary, 11.8 Å away. The perfect crystal's cell has 108 sites, and meshes that are about as dense. A learned potential proposed the defect's forms and the hops between them, some of several atoms at once, within about 4.5 Å of the boundary. An optimiser of ours then relaxed on r²SCAN's forces the forms that might be lowest, and the forms and saddles of the lowest routes, aiming at 0.03 eV/Å, on 4 k-points and with a Gaussian smearing of 0.25 eV. Those runs had no spin. Hops in which atoms pass from site to site in a ring round the cell were left out. Each relaxed hop was traced from end to end, in steps that move no atom by more than about 1 Å, so a short one may have no points but its ends and its top. No frequencies were calculated. Each energy is a single point on 28 k-points, with a search for lower electronic states, extrapolated from a smearing of 0.15 eV. There the program solves a few k-points and interpolates to the rest, and the search's trials take a coarser mesh. The other methods are such single points on r²SCAN's deciding structures, on 28 k-points, scaled to their own volume of Rh: PBEsol (360 eV, lengths × 0.9943) and RPBE (360 eV, lengths × 1.0142). Lengths, charges and moments are r²SCAN's. A route is a chain of hops that carries Te on without end, at least partly along the named direction, and its migration barrier is its highest point over that defect's lowest form. A guest and its vacancy or extra atom travel together, within about half the cell's width, so routes on which they part are left out. Each activation energy counts from the lowest state in its own cell, so where the boundary binds the mover it can have a higher one than the crystal and still carry more. An activation energy adds the cost of forming that defect from the lowest state of Te in the same cell, with the host's atoms taken from or given to the perfect crystal.", "known_errors": "In random cases without a gap, a second search, twice as hard and on another potential, changed the easiest direction's value by 0.03 eV on average (2% of the mean value), and by over 0.1 eV in 4 of 32, and the other direction's by 0.02 eV on average (1% of the mean value), and by over 0.1 eV in 3 of 32. In tests, mostly of metals' grain boundaries, a new search in a cell of about twice the area changed the easiest direction's value by 0.15 eV on average (8% of the mean value), and by over 0.1 eV in 7 of 12, and the other direction's by 0.13 eV on average (6% of the mean value), and by over 0.1 eV in 3 of 11. One ordered boundary or interface at 0 K isn't a real one, which is more disordered and has many routes.", "lab_check": "This sort missed its lab check, of activation energies in metals. Differences between guests in one metal were off by 0.41 eV, or 148% of their measured size. Differences between metals' self-diffusion were off by 0.50 eV, or 54% of their measured size. Most guests' measurements are of the triple product, which includes segregation, and were compared with the route's top over the guest in the perfect crystal. The median of three of our higher-energy boundaries stood for a polycrystal. Each was taken in its easiest direction, though a real polycrystal needs the harder ones too.", "clean_boundary": {"method": "r²SCAN", "crystal": "fcc", "sigma": 5, "disorientation_deg": 36.87, "energy_J_m2": 1.458, "excess_volume_A": 0.35, "work_of_separation_J_m2": 4.14, "roomiest_hole_radius_A": 2.08, "roomiest_hole_radius_in_the_bulk_A": 1.9, "repeat_in_coincidence_cells": 1, "found_by": "A search of 3,467 trials on interatomic potentials, ranked by the learned PET-MAD, varied the grains' slide, the boundary's number of atoms and its repeat, at the crystal's composition. r²SCAN relaxed the lowest candidates, and this is the lowest of those that ended soundly, or the simplest that ties with it."}, "doubts": ["Some of these results are doubtful; see the notes after them."], "in_the_perfect_crystal": [{"defect": "Te on a site", "searched": {"PET-MAD": {"starts": 5, "forms": 1}, "r²SCAN": {"forms": 1}}, "forms": [{"form": "A", "Te": {"neighbours_A": {"Rh": [2.73, 2.73, 2.73, 2.73, 2.73, 2.73, 2.73, 2.73, 2.73, 2.73, 2.73, 2.73]}, "next_atom_beyond_those_A": 3.8, "Voronoi_volume_A3": 14.4, "from_the_nearest_Rh_site_A": 0.0, "Bader_charge_e": 0.45}, "over_the_lowest_form_eV": {"r²SCAN": 0.0}}], "lowest_form_over_the_lowest_state_of_Te_here_eV": {"r²SCAN": 0.0, "PBEsol": 0.0, "RPBE": 0.0}}, {"defect": "Te in place of Rh, with one Rh vacancy", "searched": {"PET-MAD": {"starts": 20, "forms": 4, "paths": 9}, "r²SCAN": {"forms": 1, "paths": 2, "further_tops_looked_at": 1}}, "forms": [{"form": "A", "Te": {"neighbours_A": {"Rh": [2.65, 2.65, 2.65, 2.65, 2.74, 2.74, 2.8, 2.8, 2.8, 2.8, 2.85]}, "next_atom_beyond_those_A": 3.68, "Voronoi_volume_A3": 15.7, "from_the_nearest_Rh_site_A": 0.16, "Bader_charge_e": 0.42}, "emptiest_Rh_site_before_it_was_emptied": {"neighbours_A": {"Rh": [2.69, 2.69, 2.69, 2.69, 2.69, 2.69, 2.69, 2.69, 2.69, 2.69, 2.69, 2.69]}, "next_atom_beyond_those_A": 3.8, "Voronoi_volume_A3": 13.7}, "nearest_atom_to_that_site_now_A": 2.53, "Te_to_that_A": 2.53, "over_the_lowest_form_eV": {"r²SCAN": 0.0}}], "lowest_form_over_the_lowest_state_of_Te_here_eV": {"r²SCAN": 1.23, "PBEsol": 1.45, "RPBE": 1.16}, "main_hops": [{"hop": 1, "between_forms": ["A", "A"], "atoms_that_move_A": [["Te", 2.38]], "Te_at_the_top": {"neighbours_A": {"Rh": [2.47, 2.47, 2.47, 2.47]}, "next_atom_beyond_those_A": 2.99, "Voronoi_volume_A3": 17.7, "Bader_charge_e": 0.52}, "top_over_its_two_ends_eV": {"r²SCAN": [0.86, 0.86]}, "top_over_the_lowest_form_eV": {"r²SCAN": 0.86}}, {"hop": 2, "between_forms": ["A", "A"], "atoms_that_move_A": [["Rh", 2.7]], "Rh_at_the_top": {"neighbours_A": {"Te": [2.47], "Rh": [2.49, 2.49, 2.5, 2.93, 2.93, 2.94, 2.94]}, "next_atom_beyond_those_A": 3.52, "Voronoi_volume_A3": 17.6, "Bader_charge_e": -0.02}, "top_over_its_two_ends_eV": {"r²SCAN": [1.9, 1.9]}, "top_over_the_lowest_form_eV": {"r²SCAN": 1.9}}], "lowest_route_in_any_direction": {"hops_in_a_repeat": 4, "repeat_A": 2.69, "highest_hop": 2, "migration_barrier_eV": {"r²SCAN": 1.9, "PBEsol": 2.05, "RPBE": 1.75}}}, {"defect": "Te as an interstitial, or on a site beside an interstitial Rh atom", "not_calculated": "The learned potential put this defect's forms, and any routes that it found, over 1 eV above another's."}], "at_the_boundary": [{"defect": "Te on a site", "searched": {"PET-MAD": {"starts": 23, "forms": 7}, "r²SCAN": {"forms": 2}}, "forms": [{"form": "A", "Te": {"height_A": 0.59, "neighbours_A": {"Rh": [2.49, 2.64, 2.64, 2.64, 2.68, 2.76, 2.77, 2.78, 2.79]}, "next_atom_beyond_those_A": 3.28, "Voronoi_volume_A3": 15.4, "from_the_nearest_Rh_site_A": 0.01, "Bader_charge_e": 0.34}, "over_the_lowest_form_eV": {"r²SCAN": 0.0}}], "lowest_form_over_the_lowest_state_of_Te_here_eV": {"r²SCAN": 0.0, "PBEsol": 0.0, "RPBE": 0.0}}, {"defect": "Te in place of Rh, with one Rh vacancy", "searched": {"PET-MAD": {"starts": 167, "forms": 140, "paths": 284}, "r²SCAN": {"forms": 15, "paths": 11, "further_tops_looked_at": 4}}, "forms": [{"form": "A", "Te": {"height_A": 0.15, "neighbours_A": {"Rh": [2.65, 2.65, 2.71, 2.75, 2.75, 2.88, 2.9, 2.92, 2.99]}, "next_atom_beyond_those_A": 3.42, "Voronoi_volume_A3": 18.4, "from_the_nearest_Rh_site_A": 0.5, "Bader_charge_e": 0.29}, "emptiest_Rh_site_before_it_was_emptied": {"height_A": 1.77, "neighbours_A": {"Rh": [2.45, 2.6, 2.63, 2.63, 2.64, 2.64, 2.67, 2.67, 2.72, 2.72]}, "next_atom_beyond_those_A": 3.56, "Voronoi_volume_A3": 14.3}, "nearest_atom_to_that_site_now_A": 1.96, "Te_to_that_A": 1.96, "over_the_lowest_form_eV": {"r²SCAN": 0.0}}, {"form": "B", "Te": {"height_A": 0.62, "neighbours_A": {"Rh": [2.49, 2.6, 2.63, 2.64, 2.64, 2.75, 2.79, 2.8]}, "next_atom_beyond_those_A": 3.29, "Voronoi_volume_A3": 17.2, "from_the_nearest_Rh_site_A": 0.06, "Bader_charge_e": 0.34}, "emptiest_Rh_site_before_it_was_emptied": {"height_A": 0.99, "neighbours_A": {"Rh": [2.7, 2.7, 2.72, 2.72, 2.72, 2.72, 2.73, 2.73, 2.73, 2.77]}, "next_atom_beyond_those_A": 3.31, "Voronoi_volume_A3": 16.0}, "nearest_atom_to_that_site_now_A": 2.67, "Te_to_that_A": 2.67, "over_the_lowest_form_eV": {"r²SCAN": 0.41}}, {"form": "C", "Te": {"height_A": 0.25, "neighbours_A": {"Rh": [2.57, 2.61, 2.62, 2.67, 2.86, 3.04, 3.09, 3.17]}, "next_atom_beyond_those_A": 3.3, "Voronoi_volume_A3": 18.8, "from_the_nearest_Rh_site_A": 0.89, "Bader_charge_e": 0.37}, "emptiest_Rh_site_before_it_was_emptied": {"height_A": 0.58, "neighbours_A": {"Rh": [2.45, 2.59, 2.59, 2.6, 2.61, 2.7, 2.7, 2.72, 2.72]}, "next_atom_beyond_those_A": 3.22, "Voronoi_volume_A3": 14.4}, "nearest_atom_to_that_site_now_A": 1.9, "Te_to_that_A": 1.9, "over_the_lowest_form_eV": {"r²SCAN": 0.43}}, {"form": "D", "Te": {"height_A": 0.58, "neighbours_A": {"Rh": [2.48, 2.62, 2.63, 2.65, 2.67, 2.76, 2.78, 2.81]}, "next_atom_beyond_those_A": 3.25, "Voronoi_volume_A3": 17.4, "from_the_nearest_Rh_site_A": 0.05, "Bader_charge_e": 0.34}, "emptiest_Rh_site_before_it_was_emptied": {"height_A": 0.99, "neighbours_A": {"Rh": [2.7, 2.7, 2.72, 2.72, 2.72, 2.72, 2.73, 2.73, 2.73, 2.77]}, "next_atom_beyond_those_A": 3.31, "Voronoi_volume_A3": 16.0}, "nearest_atom_to_that_site_now_A": 2.64, "Te_to_that_A": 2.65, "over_the_lowest_form_eV": {"r²SCAN": 0.47}}, {"form": "E", "Te": {"height_A": 0.46, "neighbours_A": {"Rh": [2.61, 2.62, 2.64, 2.68, 2.71, 2.78]}, "next_atom_beyond_those_A": 3.09, "Voronoi_volume_A3": 18.4, "from_the_nearest_Rh_site_A": 1.03, "Bader_charge_e": 0.34}, "emptiest_Rh_site_before_it_was_emptied": {"height_A": 0.58, "neighbours_A": {"Rh": [2.45, 2.59, 2.59, 2.6, 2.61, 2.7, 2.7, 2.72, 2.72]}, "next_atom_beyond_those_A": 3.22, "Voronoi_volume_A3": 14.4}, "nearest_atom_to_that_site_now_A": 1.84, "Te_to_that_A": 1.84, "over_the_lowest_form_eV": {"r²SCAN": 0.49}}, {"form": "F", "Te": {"height_A": 0.88, "neighbours_A": {"Rh": [2.64, 2.68, 2.71, 2.71, 2.76, 2.78, 2.84, 2.85, 2.89, 2.89]}, "next_atom_beyond_those_A": 3.27, "Voronoi_volume_A3": 16.6, "from_the_nearest_Rh_site_A": 0.13, "Bader_charge_e": 0.37}, "emptiest_Rh_site_before_it_was_emptied": {"height_A": 1.77, "neighbours_A": {"Rh": [2.45, 2.6, 2.63, 2.63, 2.64, 2.64, 2.67, 2.67, 2.72, 2.72]}, "next_atom_beyond_those_A": 3.56, "Voronoi_volume_A3": 14.3}, "nearest_atom_to_that_site_now_A": 2.19, "Te_to_that_A": 3.45, "over_the_lowest_form_eV": {"r²SCAN": 0.81}}, {"form": "G", "Te": {"height_A": 0.93, "neighbours_A": {"Rh": [2.69, 2.72, 2.72, 2.75, 2.81, 2.83, 2.83, 2.85, 2.86, 2.93]}, "next_atom_beyond_those_A": 3.31, "Voronoi_volume_A3": 17.1, "from_the_nearest_Rh_site_A": 0.14, "Bader_charge_e": 0.37}, "emptiest_Rh_site_before_it_was_emptied": {"height_A": 1.77, "neighbours_A": {"Rh": [2.45, 2.6, 2.63, 2.63, 2.64, 2.64, 2.67, 2.67, 2.72, 2.72]}, "next_atom_beyond_those_A": 3.56, "Voronoi_volume_A3": 14.3}, "nearest_atom_to_that_site_now_A": 2.22, "Te_to_that_A": 4.59, "over_the_lowest_form_eV": {"r²SCAN": 0.91}}], "lowest_form_over_the_lowest_state_of_Te_here_eV": {"r²SCAN": 0.71, "PBEsol": 0.79, "RPBE": 0.65}, "main_hops": [{"hop": 1, "between_forms": ["B", "E"], "atoms_that_move_A": [["Te", 1.79]], "Te_at_the_top": {"height_A": 0.57, "neighbours_A": {"Rh": [2.47, 2.54, 2.55, 2.64, 2.76, 2.83]}, "next_atom_beyond_those_A": 3.22, "Voronoi_volume_A3": 18.7, "Bader_charge_e": 0.35}, "top_over_its_two_ends_eV": {"r²SCAN": [0.36, 0.28]}, "top_over_the_lowest_form_eV": {"r²SCAN": 0.78}}, {"hop": 2, "between_forms": ["D", "C"], "atoms_that_move_A": [["Te", 1.85]], "Te_at_the_top": {"height_A": 0.19, "neighbours_A": {"Rh": [2.46, 2.54, 2.59, 2.69, 2.83, 2.87]}, "next_atom_beyond_those_A": 3.16, "Voronoi_volume_A3": 19.1, "Bader_charge_e": 0.35}, "top_over_its_two_ends_eV": {"r²SCAN": [0.34, 0.38]}, "top_over_the_lowest_form_eV": {"r²SCAN": 0.81}}, {"hop": 3, "between_forms": ["one that isn't listed", "one that isn't listed"], "atoms_that_move_A": [["Rh", 1.48]], "Rh_at_the_top": {"height_A": 1.59, "neighbours_A": {"Rh": [2.48, 2.5, 2.53, 2.62, 2.68, 2.8, 2.81]}, "next_atom_beyond_those_A": 3.1, "Voronoi_volume_A3": 17.1, "Bader_charge_e": 0.03}, "top_over_the_lowest_form_eV": {"r²SCAN": 1.28}}, {"hop": 4, "between_forms": ["one that isn't listed", "G"], "atoms_that_move_A": [["Rh", 1.42]], "Rh_at_the_top": {"height_A": 1.73, "neighbours_A": {"Rh": [2.44, 2.48, 2.55, 2.72, 2.73, 2.76, 2.84, 3.03]}, "next_atom_beyond_those_A": 3.19, "Voronoi_volume_A3": 16.7, "Bader_charge_e": 0.04}, "top_over_the_lowest_form_eV": {"r²SCAN": 1.33}}, {"hop": 5, "between_forms": ["G", "E"], "atoms_that_move_A": [["Rh", 2.3], ["Te", 0.89]], "Te_at_the_top": {"height_A": 0.47, "neighbours_A": {"Rh": [2.6, 2.62, 2.65, 2.67, 2.68, 2.75, 2.8]}, "next_atom_beyond_those_A": 3.13, "Voronoi_volume_A3": 17.4, "Bader_charge_e": 0.39}, "top_over_its_two_ends_eV": {"r²SCAN": [0.44, 0.86]}, "top_over_the_lowest_form_eV": {"r²SCAN": 1.35}}, {"hop": 6, "between_forms": ["B", "one that isn't listed"], "atoms_that_move_A": [["Rh", 2.71]], "Rh_at_the_top": {"height_A": 1.37, "neighbours_A": {"Rh": [2.35, 2.47, 2.51, 2.68, 2.72, 2.76, 2.84]}, "next_atom_beyond_those_A": 3.18, "Voronoi_volume_A3": 17.5, "Bader_charge_e": 0.03}, "top_over_the_lowest_form_eV": {"r²SCAN": 1.36}}, {"hop": 7, "between_forms": ["F", "C"], "atoms_that_move_A": [["Rh", 2.39], ["Te", 0.82]], "Te_at_the_top": {"height_A": 0.84, "neighbours_A": {"Rh": [2.66, 2.7, 2.71, 2.74, 2.78, 2.83, 2.87, 2.88, 2.88, 2.91]}, "next_atom_beyond_those_A": 3.25, "Voronoi_volume_A3": 16.9, "Bader_charge_e": 0.36}, "top_over_its_two_ends_eV": {"r²SCAN": [0.71, 1.09]}, "top_over_the_lowest_form_eV": {"r²SCAN": 1.52}}], "lowest_route_along_[001]": {"hops_in_a_repeat": 10, "repeat_A": {"[001]": 3.8, "[1-30]": 0.0}, "highest_hop": 6, "migration_barrier_eV": {"r²SCAN": 1.36, "PBEsol": 1.53, "RPBE": 1.24}}, "lowest_route_along_[1-30]": {"hops_in_a_repeat": 12, "repeat_A": {"[001]": 0.0, "[1-30]": 6.01}, "highest_hop": 7, "migration_barrier_eV": {"r²SCAN": 1.52, "PBEsol": 1.56, "RPBE": 1.36}}}, {"defect": "Te as an interstitial, or on a site beside an interstitial Rh atom", "searched": {"PET-MAD": {"starts": 150, "forms": 69, "paths": 1020}, "r²SCAN": {"forms": 15, "paths": 9, "further_tops_looked_at": 9}}, "forms": [{"form": "A", "Te": {"height_A": 0.56, "neighbours_A": {"Rh": [2.51, 2.61, 2.66, 2.67, 2.73, 2.76, 2.77, 2.79, 2.8, 3.07]}, "next_atom_beyond_those_A": 3.51, "Voronoi_volume_A3": 15.6, "from_the_nearest_Rh_site_A": 0.04, "Bader_charge_e": 0.36}, "Rh_atom_farthest_off_a_site": {"height_A": 1.23, "neighbours_A": {"Rh": [2.45, 2.49, 2.5, 2.52, 2.62, 2.65, 2.71, 2.8, 2.82]}, "next_atom_beyond_those_A": 3.11, "Voronoi_volume_A3": 14.4, "from_the_nearest_Rh_site_A": 1.46}, "Te_to_that_A": 6.01, "host_atoms_well_off_their_sites": 4, "over_the_lowest_form_eV": {"r²SCAN": 0.0}}, {"form": "B", "Te": {"height_A": 1.56, "neighbours_A": {"Rh": [2.46, 2.48, 2.57, 2.57, 2.61, 2.68, 2.82, 2.91]}, "next_atom_beyond_those_A": 3.2, "Voronoi_volume_A3": 15.6, "from_the_nearest_Rh_site_A": 0.99, "Bader_charge_e": 0.47}, "Rh_atom_farthest_off_a_site": {"height_A": 1.14, "neighbours_A": {"Rh": [2.48, 2.53, 2.54, 2.57, 2.59, 2.59, 2.66, 2.66, 2.71, 2.9]}, "next_atom_beyond_those_A": 3.58, "Voronoi_volume_A3": 13.9, "from_the_nearest_Rh_site_A": 1.69}, "Te_to_that_A": 5.02, "host_atoms_well_off_their_sites": 9, "over_the_lowest_form_eV": {"r²SCAN": 0.03}}, {"form": "C", "Te": {"height_A": 1.41, "neighbours_A": {"Rh": [2.46, 2.48, 2.57, 2.57, 2.62, 2.69, 2.79, 2.9]}, "next_atom_beyond_those_A": 3.16, "Voronoi_volume_A3": 15.6, "from_the_nearest_Rh_site_A": 1.21, "Bader_charge_e": 0.47}, "Rh_atom_farthest_off_a_site": {"height_A": 1.09, "neighbours_A": {"Rh": [2.5, 2.5, 2.52, 2.54, 2.56, 2.68, 2.78, 2.88, 3.17, 3.18], "Te": [2.62]}, "next_atom_beyond_those_A": 3.63, "Voronoi_volume_A3": 14.4, "from_the_nearest_Rh_site_A": 1.65}, "Te_to_that_A": 2.62, "host_atoms_well_off_their_sites": 3, "over_the_lowest_form_eV": {"r²SCAN": 0.05}}, {"form": "D", "Te": {"height_A": 0.87, "neighbours_A": {"Rh": [2.44, 2.44, 2.48, 2.53, 2.6, 2.6, 2.62, 2.68]}, "next_atom_beyond_those_A": 3.26, "Voronoi_volume_A3": 14.1, "from_the_nearest_Rh_site_A": 1.53, "Bader_charge_e": 0.57}, "host_atoms_well_off_their_sites": 1, "over_the_lowest_form_eV": {"r²SCAN": 0.19}}, {"form": "E", "Te": {"height_A": 1.65, "neighbours_A": {"Rh": [2.54, 2.6, 2.72, 2.72, 2.74, 2.75, 2.75, 2.76, 2.77, 2.78]}, "next_atom_beyond_those_A": 3.54, "Voronoi_volume_A3": 15.6, "from_the_nearest_Rh_site_A": 0.11, "Bader_charge_e": 0.43}, "Rh_atom_farthest_off_a_site": {"height_A": 1.22, "neighbours_A": {"Rh": [2.46, 2.49, 2.52, 2.53, 2.62, 2.64, 2.75, 2.76, 2.82, 3.1]}, "next_atom_beyond_those_A": 3.43, "Voronoi_volume_A3": 14.4, "from_the_nearest_Rh_site_A": 1.47}, "Te_to_that_A": 4.56, "host_atoms_well_off_their_sites": 4, "over_the_lowest_form_eV": {"r²SCAN": 0.21}}, {"form": "F", "Te": {"height_A": 0.89, "neighbours_A": {"Rh": [2.72, 2.73, 2.73, 2.74, 2.81, 2.81, 2.83, 2.88, 2.88, 2.94]}, "next_atom_beyond_those_A": 3.3, "Voronoi_volume_A3": 17.1, "from_the_nearest_Rh_site_A": 0.13, "Bader_charge_e": 0.39}, "Rh_atom_farthest_off_a_site": {"height_A": 0.67, "neighbours_A": {"Rh": [2.39, 2.44, 2.44, 2.51, 2.52, 2.56, 2.56]}, "next_atom_beyond_those_A": 2.88, "Voronoi_volume_A3": 13.2, "from_the_nearest_Rh_site_A": 1.84}, "Te_to_that_A": 4.12, "host_atoms_well_off_their_sites": 2, "over_the_lowest_form_eV": {"r²SCAN": 0.32}}, {"form": "G", "Te": {"height_A": 0.21, "neighbours_A": {"Rh": [2.51, 2.51, 2.54, 2.74, 2.74, 2.81, 2.83, 2.89, 2.9, 2.9]}, "next_atom_beyond_those_A": 3.23, "Voronoi_volume_A3": 15.5, "from_the_nearest_Rh_site_A": 1.03, "Bader_charge_e": 0.48}, "Rh_atom_farthest_off_a_site": {"height_A": 1.17, "neighbours_A": {"Rh": [2.47, 2.51, 2.53, 2.63, 2.67, 2.73, 2.75, 2.97, 3.06], "Te": [2.51]}, "next_atom_beyond_those_A": 3.35, "Voronoi_volume_A3": 14.6, "from_the_nearest_Rh_site_A": 1.5}, "Te_to_that_A": 2.51, "host_atoms_well_off_their_sites": 3, "over_the_lowest_form_eV": {"r²SCAN": 0.38}}, {"form": "H", "Te": {"height_A": 1.29, "neighbours_A": {"Rh": [2.4, 2.53, 2.54, 2.54, 2.71, 2.71, 2.8, 2.81, 2.99]}, "next_atom_beyond_those_A": 3.33, "Voronoi_volume_A3": 15.1, "from_the_nearest_Rh_site_A": 0.53, "Bader_charge_e": 0.52}, "Rh_atom_farthest_off_a_site": {"height_A": 0.54, "neighbours_A": {"Te": [2.4], "Rh": [2.48, 2.48, 2.55, 2.56, 2.56, 2.56, 2.9, 2.9, 3.02, 3.07]}, "next_atom_beyond_those_A": 3.92, "Voronoi_volume_A3": 13.6, "from_the_nearest_Rh_site_A": 1.89}, "Te_to_that_A": 2.4, "host_atoms_well_off_their_sites": 2, "over_the_lowest_form_eV": {"r²SCAN": 0.43}}], "lowest_form_over_the_lowest_state_of_Te_here_eV": {"r²SCAN": 1.11, "PBEsol": 1.19, "RPBE": 1.02}, "main_hops": [{"hop": 1, "between_forms": ["E", "C"], "atoms_that_move_A": [["Rh", 1.73], ["Rh", 1.61], ["Rh", 1.42], ["Rh", 1.22], ["Rh", 1.2], ["Te", 1.18], ["Rh", 1.16]], "Te_at_the_top": {"height_A": 1.69, "neighbours_A": {"Rh": [2.53, 2.53, 2.57, 2.59, 2.63, 2.7, 2.72, 2.76, 2.79, 3.01]}, "next_atom_beyond_those_A": 3.44, "Voronoi_volume_A3": 14.8, "Bader_charge_e": 0.49}, "top_over_its_two_ends_eV": {"r²SCAN": [0.37, 0.53]}, "top_over_the_lowest_form_eV": {"r²SCAN": 0.58}}, {"hop": 2, "between_forms": ["G", "D"], "atoms_that_move_A": [["Rh", 1.56], ["Rh", 1.44], ["Rh", 1.41], ["Te", 1.35], ["Rh", 1.22]], "Te_at_the_top": {"height_A": 0.06, "neighbours_A": {"Rh": [2.46, 2.52, 2.52, 2.6, 2.65, 2.65, 2.74, 2.81, 3.0, 3.01]}, "next_atom_beyond_those_A": 3.53, "Voronoi_volume_A3": 15.0, "Bader_charge_e": 0.51}, "top_over_its_two_ends_eV": {"r²SCAN": [0.23, 0.42]}, "top_over_the_lowest_form_eV": {"r²SCAN": 0.61}}, {"hop": 3, "between_forms": ["F", "H"], "atoms_that_move_A": [["Rh", 1.83], ["Rh", 1.08], ["Rh", 0.98]], "Rh_at_the_top": {"height_A": 0.96, "neighbours_A": {"Rh": [2.41, 2.41, 2.42, 2.58, 2.61, 2.61, 2.67], "Te": [2.59]}, "next_atom_beyond_those_A": 3.29, "Voronoi_volume_A3": 13.9, "Bader_charge_e": -0.06}, "top_over_its_two_ends_eV": {"r²SCAN": [0.44, 0.33]}, "top_over_the_lowest_form_eV": {"r²SCAN": 0.75}}], "lowest_route_along_[001]": {"hops_in_a_repeat": 3, "repeat_A": {"[001]": 3.8, "[1-30]": 0.0}, "highest_hop": 1, "migration_barrier_eV": {"r²SCAN": 0.58, "PBEsol": 0.61, "RPBE": 0.53}}, "lowest_route_along_[1-30]": {"hops_in_a_repeat": 12, "repeat_A": {"[001]": 0.0, "[1-30]": 6.01}, "highest_hop": 3, "migration_barrier_eV": {"r²SCAN": 0.75, "PBEsol": 0.73, "RPBE": 0.67}}}], "result": {"in the perfect crystal": {"carried_in_r²SCAN_by": "Te in place of Rh, with one Rh vacancy", "activation_energy_eV": {"r²SCAN": 3.14, "PBEsol": 3.51, "RPBE": 2.91}}, "along [001]": {"carried_in_r²SCAN_by": "Te as an interstitial, or on a site beside an interstitial Rh atom", "activation_energy_eV": {"r²SCAN": 1.7, "PBEsol": 1.81, "RPBE": 1.55}}, "along [1-30]": {"carried_in_r²SCAN_by": "Te as an interstitial, or on a site beside an interstitial Rh atom", "activation_energy_eV": {"r²SCAN": 1.87, "PBEsol": 1.93, "RPBE": 1.69}}, "segregation_energy_eV_negative_if_bound": {"r²SCAN": -1.05, "PBEsol": -1.06, "RPBE": -0.96}, "easiest_top_over_the_lowest_state_in_the_perfect_crystal_eV": {"r²SCAN": 0.65, "PBEsol": 0.74, "RPBE": 0.59}, "easiest_direction_less_the_perfect_crystal_eV": {"r²SCAN": -1.44, "PBEsol": -1.7, "RPBE": -1.36}, "agreement": "The methods agree on the sign. In r²SCAN, PBEsol and RPBE the activation energy is lower along the boundary. They span 0.34 eV, or 20% of the largest.", "with_the_segregation_energy_counted": {"about": "That difference plus the segregation energy is the change in the activation energy of the flux of Te, while it's dilute and in equilibrium with the perfect crystal. A strongly bound one soon fills its sites, and then gains less.", "easiest_direction_less_the_perfect_crystal_eV": {"r²SCAN": -2.49, "PBEsol": -2.76, "RPBE": -2.32}, "agreement": "The methods agree on the sign. In r²SCAN, PBEsol and RPBE that flux has a lower activation energy along the boundary. They span 0.44 eV, or 16% of the largest."}, "log10_rates": {"about": "The common logarithm of (kT/h) exp(−E/kT), per second, with that activation energy as E. The prefactor is assumed, and entropies and correlation are left out, so it may be off by a few powers of ten.", "at_100_C": {"easiest direction": {"r²SCAN": -10.1, "PBEsol": -11.6, "RPBE": -8.0, "spread": 3.6}, "perfect crystal": {"r²SCAN": -29.5, "PBEsol": -34.5, "RPBE": -26.4, "spread": 8.1}}, "at_400_C": {"easiest direction": {"r²SCAN": 0.4, "PBEsol": -0.4, "RPBE": 1.5, "spread": 1.9}, "perfect crystal": {"r²SCAN": -10.4, "PBEsol": -13.1, "RPBE": -8.6, "spread": 4.5}}}}, "structures": {"of": "Te as an interstitial, or on a site beside an interstitial Rh atom, at the boundary, relaxed in r²SCAN", "cell_A": [[7.6012, 6.0093, 0.0], [-7.6012, 6.0093, 0.0], [0.0, 0.0, 23.541]], "boundary_at_z_A": 11.77, "symbols": "Rh Rh Rh Rh Rh Rh Rh Rh Rh Rh Rh Rh Rh Rh Rh Rh Rh Rh Rh Rh Rh Rh Rh Rh Rh Rh Rh Rh Rh Rh Rh Rh Rh Rh Rh Rh Rh Rh Rh Rh Rh Rh Rh Rh Rh Rh Rh Rh Rh Rh Rh Rh Rh Rh Rh Rh Rh Rh Rh Rh Rh Rh Rh Rh Rh Rh Rh Rh Rh Rh Rh Rh Rh Rh Rh Rh Rh Rh Rh Rh Rh Rh Rh Rh Rh Rh Rh Rh Rh Rh Rh Rh Rh Rh Rh Rh Rh Rh Rh Rh Rh Rh Rh Rh Rh Rh Rh Rh Rh Rh Rh Rh Rh Rh Rh Rh Rh Rh Rh Rh Rh Rh Rh Rh Rh Rh Rh Rh Rh Rh Rh Rh Rh Rh Rh Rh Rh Rh Rh Rh Rh Rh Rh Rh Rh Rh Rh Rh Rh Rh Rh Rh Te", "lowest_form_A": [[-1.9, 8.8, 0.58], [-3.8, 6.89, 0.99], [-1.9, 11.11, 1.77], [-1.9, 8.11, 21.77], [-3.8, 9.9, 22.55], [-1.9, 11.8, 22.96], [1.9, 2.79, 0.58], [0.0, 0.88, 0.99], [1.9, 5.11, 1.77], [1.9, 2.1, 21.77], [0.0, 3.89, 22.55], [1.9, 5.79, 22.96], [1.9, 8.8, 0.58], [0.0, 6.89, 0.99], [1.9, 11.11, 1.77], [1.9, 8.11, 21.77], [0.0, 9.9, 22.55], [1.9, 11.8, 22.96], [5.7, 8.8, 0.58], [3.8, 6.89, 0.99], [5.7, 11.11, 1.77], [5.7, 8.11, 21.77], [3.8, 9.9, 22.55], [5.7, 11.8, 22.96], [-3.8, 9.31, 2.24], [-1.9, 7.51, 2.84], [-3.8, 11.71, 3.46], [-1.9, 9.9, 4.09], [-3.8, 8.12, 4.64], [-1.9, 6.32, 5.23], [-3.81, 10.52, 5.85], [-1.91, 8.7, 6.46], [-3.8, 6.92, 7.02], [-1.92, 11.12, 7.61], [-3.8, 9.31, 8.25], [-1.89, 7.52, 8.86], [-1.93, 9.93, 10.01], [-3.8, 8.11, 10.7], [-1.86, 6.28, 11.19], [-2.03, 9.05, 12.36], [-3.77, 11.01, 12.82], [-1.85, 6.83, 13.61], [-3.78, 8.74, 14.22], [-1.86, 10.46, 14.66], [-3.78, 6.29, 15.39], [-1.88, 8.1, 15.95], [-3.8, 9.9, 16.53], [-1.92, 11.69, 17.09], [-3.8, 7.51, 17.71], [-1.89, 9.31, 18.31], [-3.8, 11.11, 18.9], [-1.9, 6.88, 19.46], [-3.8, 8.7, 20.08], [-1.9, 10.51, 20.71], [-3.8, 6.3, 21.29], [-0.0, 3.3, 2.24], [1.9, 1.51, 2.84], [0.0, 5.7, 3.47], [1.9, 3.9, 4.08], [0.0, 2.11, 4.64], [1.9, 0.3, 5.23], [0.01, 4.51, 5.85], [1.9, 2.7, 6.44], [-0.01, 0.91, 7.02], [1.9, 5.1, 7.66], [-0.0, 3.3, 8.25], [1.9, 1.51, 8.79], [-0.02, 5.69, 9.43], [1.89, 3.86, 10.04], [-0.01, 2.1, 10.7], [1.9, 0.25, 10.97], [1.89, 2.91, 12.45], [-0.05, 5.0, 12.82], [3.22, 0.62, 13.0], [-0.04, 2.73, 14.22], [1.9, 4.42, 14.69], [-0.03, 0.28, 15.39], [1.9, 2.07, 15.93], [-0.01, 3.89, 16.53], [1.9, 5.7, 17.08], [-0.0, 1.5, 17.71], [1.9, 3.31, 18.3], [-0.01, 5.1, 18.9], [1.9, 0.88, 19.45], [-0.01, 2.69, 20.08], [1.9, 4.5, 20.7], [0.0, 0.29, 21.29], [0.0, 9.31, 2.25], [1.9, 7.51, 2.84], [0.0, 11.71, 3.46], [1.9, 9.9, 4.09], [-0.0, 8.11, 4.66], [1.9, 6.31, 5.25], [-0.01, 10.52, 5.86], [1.9, 8.72, 6.46], [0.0, 6.92, 7.04], [1.9, 11.13, 7.62], [-0.01, 9.33, 8.25], [1.9, 7.52, 8.82], [-0.06, 11.75, 9.4], [1.9, 9.9, 9.98], [-0.01, 8.13, 10.71], [-1.94, 12.29, 11.19], [1.9, 9.02, 12.39], [-0.06, 10.53, 11.79], [1.89, 6.82, 13.64], [-0.02, 8.7, 14.07], [1.89, 10.64, 14.5], [-0.01, 6.26, 15.31], [1.9, 8.15, 15.88], [0.01, 9.91, 16.46], [1.9, 11.69, 17.06], [0.02, 7.5, 17.68], [1.9, 9.3, 18.3], [0.0, 11.1, 18.88], [1.9, 6.88, 19.46], [0.0, 8.7, 20.08], [1.9, 10.51, 20.7], [0.0, 6.31, 21.3], [3.8, 9.31, 2.25], [5.7, 7.51, 2.84], [3.8, 11.71, 3.46], [5.7, 9.9, 4.09], [3.8, 8.11, 4.66], [5.7, 6.32, 5.23], [3.81, 10.52, 5.86], [5.7, 8.7, 6.46], [3.79, 6.92, 7.04], [5.71, 11.12, 7.61], [3.8, 9.33, 8.25], [5.68, 7.52, 8.86], [3.86, 11.74, 9.4], [5.72, 9.93, 10.01], [3.8, 8.13, 10.71], [8.17, 6.62, 13.0], [5.83, 9.05, 12.36], [3.86, 10.54, 11.79], [5.64, 6.83, 13.62], [3.81, 8.7, 14.07], [5.66, 10.46, 14.66], [3.8, 6.26, 15.31], [5.67, 8.1, 15.95], [3.78, 9.91, 16.46], [5.71, 11.69, 17.09], [3.78, 7.5, 17.68], [5.69, 9.31, 18.31], [3.79, 11.1, 18.88], [5.69, 6.89, 19.46], [3.79, 8.7, 20.08], [5.7, 10.51, 20.71], [3.8, 6.31, 21.3], [-3.78, 11.7, 9.43], [1.9, 6.19, 11.21]], "top_of_the_easiest_route_A": [[-1.9, 8.8, 0.58], [-3.8, 6.89, 0.99], [-1.9, 11.11, 1.77], [-1.9, 8.11, 21.77], [-3.8, 9.9, 22.55], [-1.9, 11.8, 22.96], [1.9, 2.79, 0.58], [0.0, 0.88, 0.99], [1.9, 5.11, 1.77], [1.9, 2.1, 21.77], [0.0, 3.89, 22.55], [1.9, 5.79, 22.96], [1.9, 8.8, 0.58], [0.0, 6.89, 0.99], [1.9, 11.11, 1.77], [1.9, 8.11, 21.77], [0.0, 9.9, 22.55], [1.9, 11.8, 22.96], [5.7, 8.8, 0.58], [3.8, 6.89, 0.99], [5.7, 11.11, 1.77], [5.7, 8.11, 21.77], [3.8, 9.9, 22.55], [5.7, 11.8, 22.96], [-3.8, 9.32, 2.24], [-1.9, 7.52, 2.84], [-3.81, 11.72, 3.46], [-1.91, 9.92, 4.08], [-3.8, 8.13, 4.65], [-1.9, 6.32, 5.24], [-3.82, 10.54, 5.86], [-1.92, 8.72, 6.44], [-3.81, 6.95, 7.02], [-1.9, 11.16, 7.59], [-1.85, 7.57, 8.9], [-3.79, 11.76, 9.39], [-2.02, 9.99, 9.95], [-3.77, 8.18, 10.67], [-2.12, 6.16, 11.24], [-1.91, 9.16, 12.37], [-5.53, 12.83, 13.62], [-2.06, 6.84, 13.64], [-3.8, 8.66, 14.14], [-1.89, 10.45, 14.69], [-3.84, 6.25, 15.36], [-1.91, 8.08, 15.96], [-3.81, 9.88, 16.51], [-1.88, 11.67, 17.1], [-3.82, 7.48, 17.7], [-1.91, 9.3, 18.32], [-3.81, 11.09, 18.89], [-1.91, 6.87, 19.45], [-3.81, 8.69, 20.08], [-1.9, 10.51, 20.71], [-3.8, 6.3, 21.29], [0.0, 3.31, 2.25], [1.9, 1.51, 2.84], [-0.0, 5.71, 3.47], [1.9, 3.9, 4.09], [-0.01, 2.11, 4.66], [1.9, 0.33, 5.22], [-0.0, 4.52, 5.86], [1.88, 2.72, 6.48], [-0.0, 0.93, 7.05], [1.88, 5.14, 7.65], [-0.0, 3.33, 8.27], [1.87, 1.51, 8.87], [-0.01, 5.79, 9.52], [1.89, 3.91, 10.01], [-0.02, 2.09, 10.75], [-3.76, 11.03, 12.85], [2.04, 3.03, 12.36], [0.01, 4.51, 11.91], [1.89, 0.81, 13.64], [0.0, 2.66, 14.04], [1.88, 4.44, 14.62], [-0.01, 0.25, 15.31], [1.88, 2.08, 15.92], [0.0, 3.88, 16.46], [1.89, 5.66, 17.06], [-0.0, 1.47, 17.7], [1.9, 3.28, 18.31], [0.0, 5.07, 18.87], [1.9, 0.87, 19.47], [-0.0, 2.68, 20.08], [1.9, 4.5, 20.7], [0.0, 0.29, 21.3], [0.0, 9.32, 2.25], [1.9, 7.52, 2.84], [0.0, 11.73, 3.45], [1.91, 9.91, 4.09], [-0.0, 8.12, 4.65], [1.9, 6.33, 5.24], [-0.0, 10.56, 5.8], [1.89, 8.73, 6.46], [-0.01, 6.92, 7.05], [1.88, 11.14, 7.6], [-0.06, 9.36, 8.1], [1.86, 7.53, 8.88], [-0.01, 11.72, 9.48], [1.94, 12.34, 11.22], [0.02, 8.68, 10.53], [2.12, 6.14, 11.22], [1.91, 9.16, 12.44], [-0.03, 11.1, 12.82], [0.01, 7.05, 12.27], [-0.02, 8.72, 14.18], [1.88, 10.45, 14.72], [0.0, 6.27, 15.25], [1.9, 8.07, 15.95], [-0.0, 9.88, 16.55], [1.87, 11.67, 17.11], [0.0, 7.47, 17.7], [1.91, 9.3, 18.32], [-0.0, 11.1, 18.92], [1.9, 6.87, 19.45], [-0.0, 8.68, 20.07], [1.9, 10.5, 20.71], [0.0, 6.3, 21.28], [3.8, 9.32, 2.25], [5.7, 7.52, 2.83], [3.8, 11.72, 3.46], [5.7, 9.91, 4.09], [3.8, 8.12, 4.66], [5.69, 6.33, 5.22], [3.81, 10.53, 5.86], [5.72, 8.72, 6.46], [3.79, 6.94, 7.04], [5.72, 11.16, 7.64], [3.85, 9.32, 8.24], [5.72, 7.52, 8.88], [3.83, 11.84, 9.38], [5.72, 9.93, 10.01], [3.85, 8.07, 10.7], [5.68, 6.21, 11.21], [5.57, 9.07, 12.38], [3.77, 11.06, 12.91], [5.69, 6.82, 13.6], [3.81, 8.66, 14.15], [5.72, 10.46, 14.64], [3.84, 6.24, 15.35], [5.72, 8.08, 15.92], [3.81, 9.88, 16.51], [5.71, 11.67, 17.06], [3.81, 7.48, 17.69], [5.71, 9.29, 18.3], [3.8, 11.09, 18.89], [5.7, 6.88, 19.46], [3.8, 8.69, 20.08], [5.7, 10.51, 20.7], [3.8, 6.3, 21.3], [-3.83, 9.34, 8.24], [2.1, -1.98, 10.08]]}, "notes_on_the_results": {"doubts": ["For Te as an interstitial, or on a site beside an interstitial Rh atom, at the boundary: its highest hop along [001] moves 7 atoms at once, by 9.5 Å in all, in a cell only 9.7 Å wide, so its barrier may depend on that width."]}, "run_times": ["search for forms and paths on the learned potential PET-MAD, 21 runs (107 to 153 atoms): 2 to 4,912 s each on 8 vCPUs (AMD EPYC, Intel Xeon).", "search for forms and paths on the learned potential PET-MAD, 2 runs (151 to 153 atoms): 1,888 to 4,581 s each on 16 vCPUs (AMD EPYC, Intel Xeon).", "force constants on the learned potential PET-MAD, from which DFT's optimiser starts, 20 runs (151 to 153 atoms): 45 to 307 s each on 8 vCPUs (AMD EPYC, Intel Xeon).", "r²SCAN relaxations of forms, paths and saddles in the DFT code, 24 runs (151 to 153 atoms): 17 to 124 s each on one H100.", "r²SCAN single point, with a search for lower electronic states, in the DFT code, 30 runs (107 to 153 atoms): 34 to 56 s each on one H100.", "PBEsol stresses of the perfect crystal, for its lattice, in the DFT code (1 atoms): 6 s on 16 vCPUs (AMD EPYC).", "PBEsol single point, with a search for lower electronic states, in the DFT code, 9 runs (151 to 153 atoms): 24 to 29 s each on one H100.", "RPBE stresses of the perfect crystal, for its lattice, in the DFT code (1 atoms): 5 s on 16 vCPUs (AMD EPYC).", "RPBE single point, with a search for lower electronic states, in the DFT code, 9 runs (151 to 153 atoms): 26 to 37 s each on one H100.", "r²SCAN single point, with a search for lower electronic states, in the DFT code, 2 runs (108 to 152 atoms): 39 to 40 s each on one H200.", "PBEsol single point, with a search for lower electronic states, in the DFT code (152 atoms): 24 s on one H200.", "RPBE single point, with a search for lower electronic states, in the DFT code (152 atoms): 23 s on one H200.", "r²SCAN relaxations of forms, paths and saddles in the DFT code, 4 runs (107 to 108 atoms): 349 to 684 s each on 8 vCPUs (AMD EPYC 9755).", "PBEsol single point, with a search for lower electronic states, in the DFT code, 4 runs (107 to 108 atoms): 139 to 492 s each on 8 vCPUs (AMD EPYC, AMD EPYC 9755).", "RPBE single point, with a search for lower electronic states, in the DFT code, 4 runs (107 to 108 atoms): 259 to 496 s each on 8 vCPUs (AMD EPYC, AMD EPYC 9755)."]}